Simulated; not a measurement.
{"formula": "RbAgCO3", "space_group": "Ibca", "property": "band gap", "method": {"name": "HSE06, without phonons or spin–orbit coupling, but for the values that name the coupling", "program": "dft", "known_error": "In our tests on 80 compounds of Cu or Ag, HSE06 missed the measured gap by 0.35 eV on average, and was usually too narrow."}, "notes": ["Coordinates of k are in the reciprocal axes of the conventional cell."], "structure": {"cell": {"a": 5.914, "b": 6.042, "c": 21.037}, "sites": [["Rb", "8e", 0, 0.25, 0.1797], ["Ag", "8d", 0.25, 0.1395, 0], ["C", "8e", 0, 0.25, 0.3766], ["O", "8e", 0, 0.25, 0.316], ["O", "16f", 0.1368, 0.1178, 0.9061]], "relaxed_in": "r²SCAN", "starting_structure": "a guess, made by putting other elements into another crystal's structure, and relaxing or resizing it with learned potentials"}, "values": {"band_gap_eV": 3.87, "gap_type": "direct", "valence_top_at": "Γ", "conduction_bottom_at": "Γ", "least_direct_gap_eV": 3.87, "band_gap_with_spin_orbit_eV": 3.86}, "ground_state": {"method": "r²SCAN", "program": "dft", "energy_above_hull_meV_per_atom": 0, "band_gap_eV": 2.75, "magnetic_order": "none"}, "notes_on_the_results": {"notes": ["The valence bands are as high at a point near k = (0.15, 0, 0), to within 0.01 eV.", "The gap with spin–orbit coupling is HSE06's, less the 0.01 eV that the coupling takes from the gap in r²SCAN on this structure."]}, "run_times": {"this_property": ["HSE06 single point with band energies (24 atoms, 32 k-points, bands at 3 k-points): 43 s on 16 vCPUs (Intel Xeon).", "r²SCAN+SOC single point with band energies (24 atoms, 32 k-points, with a search for the band edges over many further k-points): 30 s on 16 vCPUs (Intel Xeon).", "Together these used 19 vCPU-minutes.", "Of these, the runs added for a study of the band edges with spin–orbit coupling (methods run: r²SCAN+SOC) used 8.0 vCPU-minutes.", "A calculation may also rest on runs that weren't added for it."]}}